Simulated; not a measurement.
{"formula": "Ra2LaSbO6", "space_group": "Fm-3m", "property": "effective masses", "method": {"name": "r²SCAN without spin–orbit coupling or phonons, as the bare bands' conductivity masses, averaged over each edge's carriers at 300 K", "program": "The DFT code and BoltzTraP2 26.3.1"}, "notes": ["The distance to the next band is the least at one k-point, among the states within 0.1 eV of the edge.", "The remaining notes are on the crystal's structure and ground state.", "Nearly all the compounds of Ra from which the hull is built are copies of like elements' compounds, so a missing competing phase is likelier than usual.", "The gap in r²SCAN is typically 20 to 30% too narrow, by our tests."], "caution": "Some of these results are doubtful; see the notes after them.", "structure": {"cell": {"a": 8.739}, "sites": [["Ra", "8c", 0.25, 0.25, 0.25], ["La", "4a", 0, 0, 0], ["Sb", "4b", 0.5, 0.5, 0.5], ["O", "24e", 0.2709, 0, 0]], "relaxed_in": "r²SCAN", "starting_structure": "a guess, made by putting other elements into another crystal's structure, with its cell estimated from like compounds, by learned potentials and a fit to DFT's volumes"}, "values": {"electron_mass_mₑ": 0.4, "electron_density_of_states_mass_mₑ": 0.39, "effective_density_of_conduction_states_at_300_K_per_cm3": 6e+18, "conduction_bottom_at": "Γ", "distance_to_the_next_conduction_band_eV": 0.82, "hole_mass_mₑ": 3.1, "hole_density_of_states_mass_mₑ": 12, "effective_density_of_valence_states_at_300_K_per_cm3": 1.1e+21, "valence_top_at": "Γ", "distance_to_the_next_valence_band_eV": 0.0}, "ground_state": {"method": "r²SCAN", "program": "dft", "energy_above_hull_meV_per_atom": 0, "magnetic_order": "none"}, "notes_on_the_results": {"notes": ["Three bands meet at the valence top, to within 5 meV.", "The remaining notes are on the crystal's structure and ground state.", "The crystal's relaxation began in space group R-3 with 10 atoms in the primitive cell, and ended within 0.03 Å of the higher symmetry of space group Fm-3m."], "on_the_method": {"known_error": "We have no test on bands as narrow as its holes', whose masses depend strongly on the functional, and whose real carriers often hop as small polarons, while in our tests the electrons' masses of 12 semiconductors were 8% off HSE06's."}}, "run_times": {"this_property": ["r²SCAN single point with band energies, 2 runs (10 atoms, 4×4×4 k-mesh): 19 s (bands at 60 k-points) and 26 s (bands at 71 k-points) on 4 vCPUs (Intel Xeon).", "r²SCAN single point with band energies, 4 runs (10 atoms, 4×4×4 k-mesh): from 11 s to 18 s (both of those: bands at 320 k-points) on 16 vCPUs (Intel Xeon), summing to 58 s.", "BoltzTraP2, band interpolation and Boltzmann transport (10 atoms, 4 bands, 661 irreducible k-points): 32 s on 4 vCPUs (AMD EPYC).", "Together these used 21 vCPU-minutes."]}}